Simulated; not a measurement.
{"formula": "Tl2BeI4", "space_group": "P2_1", "property": "Bader charges", "method": {"name": "r²SCAN+rVV10, with Bader's analysis of the density", "program": "our DFT code", "known_error": "In our tests on over 100 crystals, our DFT code's and VASP's mean charges of an element differed by 0.01 e in the median, and by about 0.3 e at most, in perchlorates, where our DFT code's match a calculation with all the electrons."}, "notes": ["A Bader charge is not an oxidation state: in a salt it's usually smaller, and in an alloy it also counts how the atoms share the space.", "Our own script averages the atoms' charges, and gives any maximum of the density on a bond between two like atoms of a non-metal or metalloid to those atoms.", "The values leave out spin–orbit coupling.", "The remaining notes are on the crystal's structure and ground state.", "Without spin–orbit coupling, the gap in r²SCAN+rVV10 of a halide of Tl or Pb is typically about 10% too narrow.", "With spin–orbit coupling a gap in r²SCAN+rVV10 is usually too narrow, so it needn't be nearer the real one than the gap without."], "values": {"mean_charges_e": {"Tl": 0.63, "Be": 1.62, "I": -0.72}, "mean_basin_volumes_Å3": {"Tl": 32.7, "Be": 2.6, "I": 46.9}}, "structure": {"cell": {"a": 7.216, "b": 7.7, "c": 9.766, "beta": 109.61}, "sites": [["Tl", "2a", 0.1977, 0.0055, 0.0365], ["Tl", "2a", 0.2918, 1, 0.5884], ["Be", "2a", 0.1965, 0.5279, 0.7838], ["I", "2a", 0.0296, 0.2694, 0.2862], ["I", "2a", -0.0052, 0.2711, 0.7232], ["I", "2a", 0.3659, 0.5411, 0.0454], ["I", "2a", 0.4182, 0.5347, 0.6464]], "relaxed_in": "r²SCAN+rVV10", "starting_structure": "a guess, made by putting other elements into another crystal's structure, and relaxing or resizing it with learned potentials"}, "ground_state": {"method": "r²SCAN+rVV10", "program": "our DFT code", "energy_above_hull_meV_per_atom": 0, "magnetic_order": "none"}, "run_times": {"this_property": ["Our DFT code, r²SCAN+rVV10 single point with Bader charges (14 atoms, 72 k-points): 41 s on 16 vCPUs (Intel Xeon)."]}}